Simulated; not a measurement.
{"material": "C2/m In₂Si₂O₇(010) on P-4m2 HgCdTe₂(100) [zincblende (110)]", "family": "junctions of semiconductors and insulators", "design": {"substrate": "HgCdTe2", "film": "In2Si2O7", "fit": 1}, "method": "One abrupt interface between two stoichiometric slabs in vacuum, at 0 K, with the film strained to the substrate. Indices are on the axes of each space group's standard setting. Each crystal was relaxed beforehand in r²SCAN+rVV10 in VASP. The learned potential PET-MAD ranked its faces and endings, and with D3 chose the arrangement, and but for magnetic metals and some other magnets set the film's thinning and inner displacements and each slab's far face, which DFT holds as they are. r²SCAN+rVV10 in our DFT code (PAW, 480 eV, dipole correction) relaxed up to 6 Å on each side of the interface, and the same atoms of each slab alone, for up to three pairs of endings. The values are those of the pair with the highest work of separation less the cost of its two cuts, which is the potential's less what the bare slabs gain in DFT. Band edges are those of the unstrained bulk crystals in HSE06, plus any spin–orbit shift from r²SCAN in VASP, lined up by the atoms' potentials in each slab's middle, and followed to the interface along any field there.", "check_against_measurements": {"summary": "The valence offsets were compared with published measurements on 103 pairs, whatever face was measured, and the conduction offsets on 40, many of them derived from measured gaps. They were 0.91 and 0.93 eV off (root mean square). Half of the valence offsets were within 0.38 eV, but 19 missed by over 1 eV, and the worst by 3.9 eV. Sorted afterwards, those with a face that is said to be made neutral by a partly filled plane, or with a warning of a field, did no better than predicting no change, and those with a gap of over 6 eV were about 1.2 eV off. The work and the dipole are unchecked. About a fifth of the library was added after this comparison: most of its magnets, ordered alloys and semimetals, every crystal of over 24 atoms, and those with Pr, Nd or a noble gas.", "properties": {"valence offset": {"bar": "missed, with a mean error in a change of 0.92 eV, against a bar of 0.35 and 1.76 for predicting no change", "least_change_taken_as_resolved": "0.95 eV"}, "conduction offset": {"bar": "missed, with a mean error in a change of 0.70 eV, against a bar of 0.35 and 1.42 for predicting no change", "least_change_taken_as_resolved": "0.95 eV"}}}, "warnings": ["Spin–orbit coupling may close or invert HgCdTe₂'s gap, which these edges don't allow for, so they may be out by a few tenths of an eV.", "Under this face, HgCdTe₂'s ordered cell has planes with unlike shares of Hg and Cd, where a random alloy's are alike. So its bare levels and the values belong to this ordering and ending, and needn't be the alloy's.", "HgCdTe₂ is a small ordered cell, which stands for a crystal whose mixed atoms are usually disordered. Its gap and band edges may differ from a random one's by a few tenths of an eV.", "Nothing tests how far the two crystals would react in time, or whether this interface could be grown. Other faces, endings or oxygen contents can give very different values."], "caution": "Some of these results are doubtful; see the notes after them.", "substrate": {"formula": "HgCdTe2", "space_group": "P-4m2", "lattice_lengths_A": [4.609, 4.609, 6.555], "face": "(100)", "cells_in_the_ending": 1, "outer_planes_before_relaxing": "CdTe, HgTe at 2.3 Å", "on_the_relaxed_bare_face": "each element's outermost atom lies at a depth of 0.0 Å for Te, 0.8 Å for Cd and 2.4 Å for Hg", "hse06_gap_eV": 0.43, "r2scan_rvv10_gap_without_spin_orbit_coupling_eV": 0.29, "spin_orbit_coupling_included": true, "bare_ionisation_energy_eV": 5.1, "bare_electron_affinity_eV": 4.67}, "film": {"formula": "In2Si2O7", "space_group": "C2/m", "lattice_lengths_A": [6.643, 8.621, 4.704], "face": "(010)", "cells_in_the_ending": 1, "outer_planes_before_relaxing": "In, O₂ at 0.3 Å, Si₂O₃ at 1.7 Å", "on_the_relaxed_bare_face": "each element's outermost atom lies at a depth of 0.0 Å for O, 0.1 Å for In and 1.4 Å for Si", "note": "The lattice lengths are the unstrained crystal's, and the bare levels the strained film's.", "hse06_gap_eV": 4.78, "r2scan_rvv10_gap_without_spin_orbit_coupling_eV": 3.6, "spin_orbit_coupling_included": true, "bare_ionisation_energy_eV": 7.84, "bare_electron_affinity_eV": 3.07}, "fit": "3 cells of In₂Si₂O₇(010) on 3 of HgCdTe₂(100), with [001] along [010], in 90.6 Å² and 225 atoms; the film is strained by +1.3% and −2.2% in the plane and +0.7% along its normal", "values": {"valence_offset_eV": -2.94, "conduction_offset_eV": 1.41, "work_of_separation_J_per_m2": 1.1, "shortest_distance_across_A": 2.21, "interface_dipole_eV": -0.2, "alignment": "straddling (type I), with the lower conduction edge in HgCdTe₂ and the higher valence edge in HgCdTe₂"}, "standard_errors": {}, "definitions": {"valence_offset_eV": "The film's valence edge less the substrate's.", "conduction_offset_eV": "The film's conduction edge less the substrate's.", "work_of_separation_J_per_m2": "The energy to part the interface into two relaxed slabs, with the film still strained.", "shortest_distance_across_A": "The shortest distance between an atom of the substrate and one of the film.", "interface_dipole_eV": "How far joining raises the film's levels against the substrate's, from where a common vacuum level puts them."}, "search": ["the learned potential PET-MAD, with D3's dispersion, relaxed 32 placings of 2 pairs of endings, and has a work of separation of 1.10 J/m² for this one", "HgCdTe₂ ends, before relaxing and in one cell of its face, in CdTe, HgTe at 2.3 Å", "In₂Si₂O₇ ends, before relaxing and in one cell of its face, in In, O₂ at 0.3 Å, Si₂O₃ at 1.7 Å", "HgCdTe₂'s indices are on its ordered cell's axes, and its (100) is the (110) face of its parent zincblende"], "other_endings": ["in the same DFT with HgCdTe₂ ending in HgTe, CdTe at 2.3 Å, which ranks 0.35 J/m² behind: valence offset −2.79 eV, conduction offset +1.56 eV, dipole −0.15 eV and work of separation 0.74 J/m², with a bare ionisation energy of 5.21 eV for HgCdTe₂ and O–Hg nearest across (its joined cell's furthest atom, of Hg, moved 3.99 Å; less sure, for a rearranged joined cell)"], "bonding": "shortest distance across 2.21 Å (O–Cd, the film's atom first); contacts within 1.17 times their covalent radii and 0.7 Å of both atoms' shortest: O–Cd 6.6 per nm² at 2.21–2.28 Å, In–Te 3.3 per nm² at 2.68–2.75 Å", "structure": {"cell_A": [[4.609, 0.0, 0.0], [0.0, 19.666, 0.0], [0.0, 0.0, 56.0]], "symbols": "Hg Te Cd Te Hg Te Cd Te Hg Te Cd Te Hg Te Cd Te Hg Te Cd Te Hg Te Cd Te Hg Te Cd Te Hg Te Cd Te Hg Te Cd Te Hg Te Cd Te Hg Te Cd Te Hg Te Cd Te Hg Te Cd Te Hg Te Cd Te Hg Te Cd Te In O O Si Si O O O O O In In O O Si Si O O O O O In In O O Si Si O O O O O In In O O Si Si O O O O O In In O O Si Si O O O O O In In O O Si Si O O O O O In In O O Si Si O O O O O In In O O Si Si O O O O O In In O O Si Si O O O O O In In O O Si Si O O O O O In In O O Si Si O O O O O In In O O Si Si O O O O O In In O O Si Si O O O O O In In O O Si Si O O O O O In In O O Si Si O O O O O In", "substrate_atoms": 60, "positions_from_the_learned_potential_A": [[4.61, 19.22, 7.32], [2.3, 4.78, 6.52], [2.31, 3.36, 8.96], [0.0, 1.7, 9.06], [0.0, 0.0, 11.34], [2.3, 4.91, 11.34], [2.3, 3.28, 13.64], [0.0, 1.65, 13.64], [0.0, 0.0, 15.95], [2.3, 4.91, 15.95], [2.3, 3.28, 18.25], [0.0, 1.65, 18.25], [0.0, 0.0, 20.56], [2.3, 4.91, 20.56], [2.3, 3.28, 22.86], [0.0, 1.65, 22.86], [0.79, 0.2, 25.09], [2.39, 4.81, 25.32], [1.38, 3.75, 27.82], [4.1, 1.84, 26.91], [4.61, 6.11, 7.32], [2.3, 11.33, 6.52], [2.31, 9.91, 8.96], [0.0, 8.26, 9.06], [0.0, 6.56, 11.34], [2.3, 11.46, 11.34], [2.3, 9.83, 13.64], [0.0, 8.2, 13.64], [0.0, 6.56, 15.95], [2.3, 11.46, 15.95], [2.3, 9.83, 18.25], [0.0, 8.2, 18.25], [0.0, 6.56, 20.56], [2.3, 11.46, 20.56], [2.3, 9.83, 22.86], [0.0, 8.2, 22.86], [0.09, 6.4, 25.02], [2.79, 11.4, 25.12], [3.0, 10.24, 27.75], [0.91, 8.43, 26.89], [4.61, 12.66, 7.32], [2.3, 17.89, 6.52], [2.31, 16.47, 8.96], [0.0, 14.81, 9.06], [0.0, 13.11, 11.34], [2.3, 18.02, 11.34], [2.3, 16.39, 13.64], [0.0, 14.76, 13.64], [0.0, 13.11, 15.95], [2.3, 18.02, 15.95], [2.3, 16.39, 18.25], [0.0, 14.76, 18.25], [0.0, 13.11, 20.56], [2.3, 18.02, 20.56], [2.3, 16.39, 22.86], [0.0, 14.76, 22.86], [0.66, 13.11, 25.17], [2.11, 17.65, 25.65], [0.12, 16.9, 27.72], [3.4, 14.65, 26.61], [2.18, 7.1, 49.38], [3.61, 8.56, 49.48], [0.75, 5.64, 49.48], [4.53, 5.22, 48.13], [4.45, 8.98, 48.13], [0.65, 10.38, 48.37], [3.33, 6.28, 47.85], [1.04, 7.91, 47.85], [0.83, 5.24, 46.77], [3.53, 8.95, 46.77], [2.18, 7.1, 46.26], [2.95, 10.38, 45.35], [2.81, 5.56, 44.98], [1.56, 8.63, 44.98], [0.63, 8.53, 43.65], [3.74, 5.67, 43.65], [4.49, 7.1, 43.65], [4.07, 9.65, 43.65], [0.29, 4.55, 43.65], [1.54, 8.63, 42.3], [2.83, 5.56, 42.3], [2.95, 10.38, 41.97], [2.18, 7.1, 40.99], [3.59, 8.84, 40.66], [0.78, 5.36, 40.66], [4.47, 5.25, 39.31], [4.5, 8.95, 39.31], [0.65, 10.38, 39.31], [3.31, 6.37, 39.31], [1.06, 7.83, 39.31], [0.77, 5.35, 37.96], [3.59, 8.84, 37.96], [2.19, 7.1, 37.64], [2.95, 10.38, 36.65], [2.83, 5.56, 36.32], [1.54, 8.63, 36.32], [0.63, 8.53, 34.97], [3.74, 5.67, 34.97], [4.49, 7.1, 34.98], [4.07, 9.65, 34.97], [0.29, 4.55, 34.97], [1.54, 8.62, 33.63], [2.83, 5.56, 33.62], [2.93, 10.37, 33.32], [2.19, 7.09, 32.32], [3.58, 8.85, 32.03], [0.78, 5.33, 31.92], [4.49, 5.24, 30.56], [4.44, 8.97, 30.66], [3.75, 3.8, 30.57], [3.27, 6.32, 30.56], [0.96, 7.81, 30.73], [0.78, 5.37, 29.19], [3.44, 8.84, 29.39], [2.04, 7.18, 29.05], [0.65, 0.55, 49.38], [2.08, 2.01, 49.48], [3.83, 18.75, 49.48], [2.99, 18.33, 48.13], [2.91, 2.42, 48.13], [3.72, 3.82, 48.37], [1.79, 19.4, 47.85], [4.11, 1.36, 47.85], [3.91, 18.35, 46.77], [2.0, 2.4, 46.77], [0.65, 0.54, 46.26], [1.42, 3.82, 45.35], [1.27, 18.67, 44.98], [0.02, 2.08, 44.98], [3.71, 1.97, 43.65], [2.2, 18.78, 43.65], [2.95, 0.54, 43.65], [2.54, 3.09, 43.65], [3.37, 17.66, 43.65], [0.01, 2.08, 42.3], [1.29, 18.67, 42.3], [1.42, 3.82, 41.97], [0.65, 0.54, 40.99], [2.06, 2.28, 40.66], [3.85, 18.47, 40.66], [2.94, 18.36, 39.31], [2.97, 2.39, 39.31], [3.72, 3.82, 39.31], [1.77, 19.48, 39.31], [4.14, 1.27, 39.31], [3.85, 18.46, 37.96], [2.06, 2.29, 37.96], [0.65, 0.54, 37.64], [1.42, 3.82, 36.65], [1.29, 18.67, 36.32], [0.01, 2.08, 36.32], [3.71, 1.97, 34.97], [2.2, 18.78, 34.97], [2.95, 0.54, 34.98], [2.54, 3.09, 34.97], [3.37, 17.66, 34.97], [0.01, 2.07, 33.63], [1.31, 18.66, 33.61], [1.4, 3.82, 33.31], [0.7, 0.53, 32.33], [2.06, 2.29, 32.01], [3.93, 18.44, 31.91], [3.04, 18.33, 30.54], [2.96, 2.4, 30.66], [2.28, 16.9, 30.58], [1.83, 19.43, 30.57], [4.12, 1.27, 30.72], [3.96, 18.45, 29.18], [2.03, 2.26, 29.33], [0.61, 0.59, 29.07], [3.72, 13.66, 49.38], [0.54, 15.12, 49.48], [2.29, 12.19, 49.48], [1.46, 11.77, 48.13], [1.38, 15.53, 48.13], [2.18, 16.93, 48.37], [0.25, 12.84, 47.85], [2.58, 14.47, 47.85], [2.37, 11.8, 46.77], [0.46, 15.51, 46.77], [3.72, 13.65, 46.26], [4.49, 16.93, 45.35], [4.35, 12.12, 44.98], [3.09, 15.19, 44.98], [2.17, 15.08, 43.65], [0.66, 12.22, 43.65], [1.41, 13.65, 43.65], [1.0, 16.2, 43.65], [1.83, 11.11, 43.65], [3.08, 15.19, 42.3], [4.36, 12.12, 42.3], [4.49, 16.93, 41.97], [3.72, 13.65, 40.99], [0.52, 15.39, 40.66], [2.31, 11.91, 40.66], [1.4, 11.81, 39.31], [1.43, 15.5, 39.31], [2.18, 16.93, 39.31], [0.23, 12.92, 39.31], [2.6, 14.38, 39.31], [2.31, 11.91, 37.96], [0.52, 15.4, 37.96], [3.72, 13.65, 37.64], [4.49, 16.93, 36.65], [4.36, 12.12, 36.32], [3.08, 15.19, 36.32], [2.17, 15.08, 34.97], [0.66, 12.22, 34.97], [1.41, 13.65, 34.98], [1.0, 16.2, 34.97], [1.83, 11.11, 34.97], [3.09, 15.17, 33.62], [4.38, 12.11, 33.62], [4.48, 16.93, 33.3], [3.78, 13.64, 32.33], [0.55, 15.41, 31.98], [2.39, 11.85, 31.9], [1.48, 11.75, 30.55], [1.47, 15.51, 30.64], [0.67, 10.34, 30.54], [0.3, 12.87, 30.61], [2.63, 14.37, 30.71], [2.38, 11.9, 29.18], [0.6, 15.36, 29.28], [3.74, 13.67, 29.08]], "relaxed_positions_A": [[4.61, 19.22, 7.32], [2.3, 4.78, 6.52], [2.31, 3.36, 8.96], [0.0, 1.7, 9.06], [0.0, 0.0, 11.34], [2.3, 4.91, 11.34], [2.3, 3.28, 13.64], [0.0, 1.65, 13.64], [0.0, 0.0, 15.95], [2.3, 4.91, 15.95], [2.3, 3.28, 18.25], [0.0, 1.65, 18.25], [0.0, 0.0, 20.56], [2.3, 4.91, 20.56], [2.3, 3.28, 22.86], [0.0, 1.65, 22.86], [0.71, 0.19, 25.08], [2.36, 4.82, 25.32], [1.37, 3.73, 27.83], [4.08, 1.84, 26.94], [4.61, 6.11, 7.32], [2.3, 11.33, 6.52], [2.31, 9.91, 8.96], [0.0, 8.26, 9.06], [0.0, 6.56, 11.34], [2.3, 11.46, 11.34], [2.3, 9.83, 13.64], [0.0, 8.2, 13.64], [0.0, 6.56, 15.95], [2.3, 11.46, 15.95], [2.3, 9.83, 18.25], [0.0, 8.2, 18.25], [0.0, 6.56, 20.56], [2.3, 11.46, 20.56], [2.3, 9.83, 22.86], [0.0, 8.2, 22.86], [0.05, 6.41, 25.02], [2.79, 11.39, 25.12], [3.02, 10.25, 27.76], [0.9, 8.42, 26.9], [4.61, 12.66, 7.32], [2.3, 17.89, 6.52], [2.31, 16.47, 8.96], [0.0, 14.81, 9.06], [0.0, 13.11, 11.34], [2.3, 18.02, 11.34], [2.3, 16.39, 13.64], [0.0, 14.76, 13.64], [0.0, 13.11, 15.95], [2.3, 18.02, 15.95], [2.3, 16.39, 18.25], [0.0, 14.76, 18.25], [0.0, 13.11, 20.56], [2.3, 18.02, 20.56], [2.3, 16.39, 22.86], [0.0, 14.76, 22.86], [0.64, 13.09, 25.16], [2.12, 17.7, 25.65], [0.17, 16.89, 27.73], [3.41, 14.67, 26.62], [2.19, 7.09, 49.39], [3.62, 8.55, 49.49], [0.76, 5.63, 49.5], [4.54, 5.21, 48.14], [4.46, 8.97, 48.14], [0.66, 10.37, 48.38], [3.34, 6.28, 47.86], [1.05, 7.9, 47.86], [0.84, 5.24, 46.79], [3.55, 8.94, 46.79], [2.2, 7.09, 46.28], [2.96, 10.37, 45.36], [2.82, 5.55, 45.0], [1.57, 8.63, 45.0], [0.64, 8.52, 43.66], [3.75, 5.66, 43.66], [4.5, 7.09, 43.67], [4.09, 9.64, 43.66], [0.31, 4.54, 43.66], [1.55, 8.62, 42.31], [2.84, 5.56, 42.31], [2.96, 10.37, 41.99], [2.19, 7.09, 41.0], [3.6, 8.83, 40.68], [0.79, 5.35, 40.67], [4.48, 5.24, 39.33], [4.51, 8.94, 39.32], [0.66, 10.37, 39.33], [3.32, 6.36, 39.32], [1.07, 7.82, 39.32], [0.79, 5.35, 37.98], [3.61, 8.83, 37.97], [2.2, 7.09, 37.65], [2.96, 10.37, 36.66], [2.84, 5.55, 36.34], [1.55, 8.63, 36.34], [0.64, 8.52, 34.99], [3.75, 5.66, 34.99], [4.5, 7.09, 34.99], [4.09, 9.64, 34.98], [0.31, 4.54, 34.98], [1.55, 8.62, 33.64], [2.83, 5.55, 33.63], [2.94, 10.36, 33.32], [2.2, 7.08, 32.33], [3.6, 8.83, 32.05], [0.79, 5.33, 31.95], [4.5, 5.23, 30.58], [4.45, 8.96, 30.67], [3.76, 3.79, 30.6], [3.28, 6.31, 30.58], [0.98, 7.8, 30.73], [0.79, 5.36, 29.22], [3.44, 8.84, 29.41], [2.06, 7.17, 29.06], [0.66, 0.54, 49.39], [2.09, 2.0, 49.49], [3.84, 18.74, 49.5], [3.0, 18.32, 48.14], [2.92, 2.41, 48.14], [3.73, 3.81, 48.38], [1.8, 19.39, 47.86], [4.12, 1.35, 47.86], [3.92, 18.35, 46.79], [2.01, 2.39, 46.79], [0.66, 0.54, 46.28], [1.43, 3.81, 45.36], [1.28, 18.66, 45.0], [0.03, 2.07, 45.0], [3.72, 1.96, 43.66], [2.21, 18.77, 43.66], [2.96, 0.54, 43.67], [2.55, 3.08, 43.66], [3.38, 17.65, 43.66], [0.02, 2.07, 42.31], [1.3, 18.67, 42.31], [1.43, 3.81, 41.99], [0.66, 0.54, 41.0], [2.07, 2.28, 40.68], [3.86, 18.46, 40.67], [2.95, 18.35, 39.33], [2.98, 2.38, 39.32], [3.73, 3.81, 39.33], [1.78, 19.47, 39.32], [4.15, 1.26, 39.32], [3.86, 18.46, 37.98], [2.07, 2.28, 37.97], [0.66, 0.53, 37.65], [1.43, 3.81, 36.66], [1.3, 18.66, 36.34], [0.02, 2.07, 36.34], [3.72, 1.96, 34.99], [2.21, 18.77, 34.99], [2.96, 0.54, 34.99], [2.55, 3.08, 34.98], [3.38, 17.65, 34.98], [0.02, 2.06, 33.64], [1.31, 18.66, 33.63], [1.41, 3.82, 33.31], [0.71, 0.52, 32.33], [2.08, 2.28, 32.03], [3.93, 18.44, 31.94], [3.05, 18.32, 30.56], [2.96, 2.39, 30.67], [2.29, 16.9, 30.62], [1.84, 19.42, 30.58], [4.13, 1.26, 30.73], [3.97, 18.43, 29.21], [2.02, 2.26, 29.36], [0.62, 0.58, 29.07], [3.73, 13.65, 49.39], [0.55, 15.11, 49.49], [2.3, 12.18, 49.5], [1.47, 11.77, 48.14], [1.39, 15.52, 48.14], [2.19, 16.92, 48.38], [0.26, 12.83, 47.86], [2.59, 14.46, 47.86], [2.38, 11.79, 46.79], [0.47, 15.5, 46.79], [3.73, 13.65, 46.28], [4.5, 16.92, 45.36], [4.36, 12.11, 45.0], [3.11, 15.18, 45.0], [2.18, 15.08, 43.66], [0.67, 12.22, 43.66], [1.43, 13.65, 43.67], [1.01, 16.19, 43.66], [1.84, 11.1, 43.66], [3.09, 15.18, 42.31], [4.37, 12.11, 42.31], [4.5, 16.92, 41.99], [3.73, 13.65, 41.0], [0.53, 15.39, 40.68], [2.32, 11.9, 40.67], [1.41, 11.8, 39.33], [1.44, 15.49, 39.32], [2.19, 16.92, 39.33], [0.24, 12.92, 39.32], [2.61, 14.38, 39.32], [2.32, 11.9, 37.98], [0.53, 15.39, 37.97], [3.73, 13.65, 37.65], [4.5, 16.92, 36.66], [4.37, 12.11, 36.34], [3.09, 15.18, 36.34], [2.18, 15.08, 34.99], [0.67, 12.22, 34.99], [1.43, 13.65, 34.99], [1.01, 16.19, 34.98], [1.84, 11.1, 34.98], [3.1, 15.17, 33.64], [4.38, 12.1, 33.63], [4.49, 16.92, 33.31], [3.8, 13.63, 32.34], [0.57, 15.4, 32.01], [2.38, 11.84, 31.92], [1.49, 11.74, 30.56], [1.48, 15.5, 30.66], [0.67, 10.34, 30.56], [0.31, 12.87, 30.63], [2.65, 14.36, 30.72], [2.38, 11.89, 29.2], [0.61, 15.36, 29.31], [3.75, 13.67, 29.08]], "largest_force_eV_per_A": 0.05}, "notes_on_the_results": {"warnings": ["The joined cell has rearranged, moving an atom of Cd in HgCdTe₂ by 2.2 Å, and another search could end elsewhere."]}, "run_times": ["structure search with the learned potential PET-MAD and D3 (225 atoms): 868 s on 16 vCPUs (AMD EPYC).", "r²SCAN+rVV10 potentials and edges of a bulk crystal in our DFT code, 2 runs (4 to 11 atoms): 4 to 7 s each on 16 vCPUs (AMD EPYC).", "HSE06 band edges of a bulk crystal in our DFT code, 2 runs (4 to 11 atoms): 8 s each on 16 vCPUs (AMD EPYC).", "r²SCAN+rVV10 relaxation of a slab in our DFT code, 5 runs (60 to 225 atoms): 180 to 1,854 s each on 16 vCPUs (Intel Xeon).", "r²SCAN+rVV10 single point of a slab in our DFT code, 2 runs (225 atoms): 275 s each on 60 vCPUs (Intel Xeon).", "r²SCAN+rVV10 single point of a slab in our DFT code, 3 runs (60 to 165 atoms): 101 to 147 s each on 16 vCPUs (Intel Xeon)."]}